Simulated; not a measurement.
{"formula": "BaAg2In2", "space_group": "Pnma", "property": "Bader charges", "method": {"name": "r²SCAN, with Bader's analysis of the density", "program": "our DFT code", "known_error": "In our tests on over 100 crystals, our DFT code's and VASP's mean charges of an element differed by 0.01 e in the median, and by about 0.3 e at most, in perchlorates, where our DFT code's match a calculation with all the electrons."}, "notes": ["Sites are numbered by element in the order of the structure's list, and are given only where an element's atoms differ by 0.05 e or more.", "A Bader charge is not an oxidation state: in a salt it's usually smaller, and in an alloy it also counts how the atoms share the space.", "Our own script averages the atoms' charges, and gives any maximum of the density on a bond between two like atoms of a non-metal or metalloid to those atoms.", "Electrons between the atoms, as in an electride, count as an atom's unless the density has a maximum there."], "values": {"mean_charges_e": {"Ba": 1.27, "Ag": -0.63, "In": -0.01}, "charges_of_unlike_sites_e": {"Ag1": -0.57, "Ag2": -0.69}, "mean_basin_volumes_Å3": {"Ba": 28.4, "Ag": 26.1, "In": 26.8}}, "structure": {"cell": {"a": 8.9, "b": 4.782, "c": 12.605}, "sites": [["Ba", "4c", 0.2203, 0.25, 0.168], ["Ag", "4c", 0.4145, 0.25, 0.4811], ["Ag", "4c", 0.4746, 0.25, 0.8368], ["In", "4c", 0.1045, 0.25, 0.4518], ["In", "4c", 0.1444, 0.25, 0.8601]], "relaxed_in": "r²SCAN", "starting_structure": "a guess, made by putting other elements into another crystal's structure, and relaxing or resizing it with learned potentials"}, "ground_state": {"method": "r²SCAN", "program": "our DFT code", "energy_above_hull_meV_per_atom": 30, "magnetic_order": "none"}, "run_times": {"this_property": ["Our DFT code, r²SCAN single point with Bader charges (20 atoms, 168 k-points): 21 s on 16 vCPUs (AMD EPYC)."]}}